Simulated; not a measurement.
{"subject": "Segregation of Ta to the Σ5 (001) twist boundary of Ir (fcc)", "series": ["Guests at the Σ5 (001) twist boundary of Ir (fcc), in which the guest changes", "Ta at the grain boundaries of Ir (fcc), in which the boundary changes", "Ta at the Σ5 (001) twist boundary of fcc metals, in which the host changes"], "method": "Plane-wave PAW r²SCAN, at a cutoff of 570 eV, with no spin–orbit coupling, zero-point energy or entropy. The periodic cell has 140 sites and one guest for every 0.74 nm² of the boundary, 8.6 Å from its images. Its size is fixed, and its second boundary, whose atoms are held, is 13.7 Å away. The learned potential PET-MAD proposed forms at the boundary from 35 starts. r²SCAN relaxed 10 of those forms, mostly the likeliest to be lowest. The perfect crystal, in a cell of 108 sites, was searched likewise. The starts had the guest both on sites and in holes, and an atom that it replaces goes to the perfect crystal. The boundary has more symmetry than the whole cell, so some of the forms that were relaxed may be near copies. Only the lowest of any that match is listed. A guest beside a vacancy wasn't tried, and a large one may lie lower there. Relaxations ran to 0.015 eV/Å, looser than the program's default, on 5 k-points with a Gaussian smearing of 0.25 eV. Each energy is a single point on 28 k-points, at a smearing of 0.15 eV, with a search for lower electronic states, extrapolated to no smearing. In those the program solves a few k-points and interpolates to the rest, which isn't its default, and the search's trials take a coarser mesh. The other cells' meshes are about as dense. The other methods are such single points on r²SCAN's lowest structures, scaled to their own volume of Ir: PBEsol (330 eV, lengths × 0.9959) and RPBE (330 eV, lengths × 1.011). Neighbours are an element's atoms up to 1.25 times as far as its nearest. A segregation energy is a form's energy less that of the guest's lowest form in the perfect crystal, so a negative one means that the boundary binds it. Whether the guest would dissolve or precipitate isn't tested.", "known_errors": "In our tests on 14 cases in metals, twice the area moved the lowest segregation energy by 0.04 eV on average (6% of the mean size, and at most 0.20 eV), and the change in the work of separation by 0.05 eV on average (5% of the mean size, and at most 0.39 eV). Harder searches on other potentials found a form over 0.05 eV lower, in the bulk or at the boundary, in none of 40 random cases, and on the faces in 1 of 40.", "lab_check": "This sort missed its lab check, of segregation energies in metals. Differences between guests' enthalpies in one metal were off by 0.43 eV, or 139% of their measured size. The median of three of our higher-energy boundaries stood for a polycrystal. Ours is the lowest site's energy at 0 K, while a measurement is made hot, and averages over many sites.", "clean_boundary": {"method": "r²SCAN", "crystal": "fcc", "sigma": 5, "disorientation_deg": 36.87, "energy_J_m2": 1.34, "excess_volume_A": 0.26, "work_of_separation_J_m2": 4.97, "roomiest_hole_radius_A": 2.02, "roomiest_hole_radius_in_the_bulk_A": 1.92, "repeat_in_coincidence_cells": 1, "found_by": "A search of 1,067 trials on interatomic potentials, ranked by the learned PET-MAD, varied the grains' slide, the boundary's number of atoms and its repeat, at the crystal's composition. r²SCAN relaxed the lowest candidates, and this is the lowest of those that ended soundly, or the simplest that ties with it."}, "in_the_perfect_crystal": [{"form": "in place of Ir", "r²SCAN": {"site_without_the_guest": {"neighbours": "12 Ir at a mean 2.72 Å", "Voronoi_volume_A3": 14.2}, "guest_to_neighbours_A": {"Ir": [2.72, 2.72, 2.72, 2.72, 2.72, 2.72, 2.72, 2.72, 2.72, 2.72, 2.72, 2.72]}, "guest_Voronoi_volume_A3": 14.2, "largest_move_of_the_host_A": 0.03, "guest_Bader_charge_e": 1.77}}], "at_the_boundary": [{"form": "in place of Ir, 3.0 Å from the plane", "r²SCAN": {"site_without_the_guest": {"neighbours": "12 Ir at a mean 2.72 Å", "Voronoi_volume_A3": 14.2}, "guest_to_neighbours_A": {"Ir": [2.65, 2.66, 2.66, 2.68, 2.71, 2.72, 2.75, 2.76, 2.77, 2.79, 2.8, 2.81]}, "guest_Voronoi_volume_A3": 14.4, "largest_move_of_the_host_A": 0.08, "guest_Bader_charge_e": 1.78, "segregation_energy_eV": -0.24}}, {"form": "in place of Ir, 3.0 Å from the plane", "r²SCAN": {"site_without_the_guest": {"neighbours": "12 Ir at a mean 2.72 Å", "Voronoi_volume_A3": 14.2}, "guest_to_neighbours_A": {"Ir": [2.65, 2.66, 2.66, 2.68, 2.71, 2.72, 2.75, 2.76, 2.77, 2.79, 2.8, 2.8]}, "guest_Voronoi_volume_A3": 14.3, "largest_move_of_the_host_A": 0.08, "guest_Bader_charge_e": 1.78, "segregation_energy_eV": -0.19}}, {"form": "in place of Ir, 0.9 Å from the plane (the roomiest site)", "r²SCAN": {"site_without_the_guest": {"neighbours": "12 Ir at a mean 2.80 Å", "Voronoi_volume_A3": 15.9}, "guest_to_neighbours_A": {"Ir": [2.75, 2.75, 2.75, 2.75, 2.81, 2.81, 2.82, 2.82, 2.83, 2.84, 2.84, 2.85]}, "guest_Voronoi_volume_A3": 15.9, "largest_move_of_the_host_A": 0.04, "guest_Bader_charge_e": 1.77, "segregation_energy_eV": -0.09}}, {"form": "in place of Ir, 3.0 Å from the plane (the tightest site)", "r²SCAN": {"site_without_the_guest": {"neighbours": "12 Ir at a mean 2.70 Å", "Voronoi_volume_A3": 13.9}, "guest_to_neighbours_A": {"Ir": [2.68, 2.68, 2.68, 2.68, 2.72, 2.72, 2.72, 2.72, 2.73, 2.73, 2.73, 2.73]}, "guest_Voronoi_volume_A3": 14.1, "largest_move_of_the_host_A": 0.05, "guest_Bader_charge_e": 1.75, "segregation_energy_eV": 0.16}}], "lowest_form": {"segregation_energy_eV": {"r²SCAN": -0.24, "PBEsol": -0.25, "RPBE": -0.23}, "agreement": "The methods agree on the sign. In r²SCAN, PBEsol and RPBE the boundary binds the guest. They span 0.02 eV, or 8% of the largest."}, "cohesion": {"method": "The cell is parted at the weakest cut that was found for the clean boundary (others may be as weak) by 13 Å of vacuum, with a dipole correction, and relaxed. The change in the work of separation is the guest's energy on the faces less that in its lowest form at the boundary (Rice and Wang's measure), so a positive one strengthens it and a negative one embrittles it. This is ideal brittle parting, with no plasticity, and it matters only as far as the guest gathers there. r²SCAN relaxed 1 of the potential's forms on the faces.", "lab_check": "This sort passed its lab check, of the sign of a guest's effect on cohesion in metals. Most of those measurements are loose, and the size of the change is unchecked.", "with_the_guest_in_its_lowest_form_on_or_just_under_either_face": {"form": "in place of Ir, 1.7 Å beneath the outermost plane of a face", "r²SCAN": {"site_without_the_guest": {"neighbours": "12 Ir at a mean 2.70 Å", "Voronoi_volume_A3": 13.9}, "guest_to_neighbours_A": {"Ir": [2.61, 2.61, 2.62, 2.62, 2.73, 2.73, 2.73, 2.73, 2.78, 2.78, 2.78, 2.78]}, "guest_Voronoi_volume_A3": 14.0, "largest_move_of_the_host_A": 0.05, "guest_Bader_charge_e": 1.82, "change_in_work_function_eV": -0.11, "segregation_energy_eV": -0.38}, "change_in_work_of_separation_eV_per_guest": {"r²SCAN": -0.14, "PBEsol": -0.11, "RPBE": -0.13}, "at_this_coverage": {"r²SCAN": {"J_m2": -0.03, "percent_of_the_clean_work": -0.6}}, "agreement": "The methods agree on the sign. In r²SCAN, PBEsol and RPBE it lowers the work of separation of the boundary. They span 0.03 eV, or 21% of the largest."}, "with_the_guest_left_where_that_cut_finds_it": "the same form"}, "structure": {"about": "The lowest form at the boundary, relaxed in r²SCAN, in Å, from the guest outwards. The boundary is normal to z.", "cell": [[6.079, 6.079, 0.0], [-6.079, 6.079, 0.0], [-1.223, -2.433, 27.438]], "atoms": "Ta 0.00 0.00 0.00; Ir -0.57 1.87 -1.79; Ir 1.88 0.63 -1.77; Ir 0.65 -1.88 -1.77; Ir -2.40 1.20 0.06; Ir -1.19 -2.44 0.08; Ir 1.24 2.41 0.12; Ir 2.46 -1.23 0.07; Ir -0.59 1.80 2.01; Ir -1.79 -0.62 2.01; Ir 1.84 0.57 2.01; Ir 0.63 -1.83 2.02; Ir -1.82 -0.62 -2.04; Ir -3.58 -1.21 0.07; Ir -1.17 3.62 0.07; Ir 3.65 1.16 0.08; Ir 1.21 -3.64 0.12; Ir 0.02 -0.02 3.93; Ir 0.01 -1.25 -4.10; Ir -1.20 1.15 -4.10; Ir 0.66 4.24 -1.75; Ir -3.05 3.02 -1.75; Ir 3.05 3.02 -1.75; Ir -4.26 0.62 -1.76; Ir -0.58 -4.27 -1.76; Ir 1.25 2.39 -3.80; Ir -4.23 0.59 2.01; Ir -3.01 -3.06 2.02; Ir 0.64 4.25 2.02; Ir -0.60 -4.27 2.02; Ir -2.41 1.19 3.94; Ir 4.28 -0.63 2.01; Ir 1.24 2.40 3.94; Ir -1.18 -2.44 3.94; Ir 3.08 -3.06 2.02; Ir 2.46 -0.07 -4.11; Ir 4.28 -0.64 -2.06; Ir 2.45 -1.24 3.94; Ir -2.39 -2.46 -4.09; Ir -3.61 -0.05 -4.10; Ir 1.25 -3.72 -3.82; Ir -1.20 3.65 3.95; Ir -3.65 -1.26 3.95; Ir 3.69 1.21 3.96; Ir 1.25 -3.69 3.96; Ir -2.38 3.61 -4.09; Ir 0.63 0.57 -5.93; Ir -6.06 -0.02 0.08; Ir -1.81 -0.63 5.85; Ir -0.58 1.81 5.86; Ir 1.86 0.58 5.86; Ir 0.63 -1.86 5.86; Ir -1.80 -0.66 -5.97; Ir 0.01 4.83 -4.09; Ir 4.87 1.15 -4.09; Ir 1.85 -1.89 -5.93; Ir -0.57 2.99 -5.92; Ir -0.57 -3.09 -5.92; Ir -3.02 1.78 -5.93; Ir 3.05 1.78 -5.92; Ir -4.22 0.58 5.86; Ir 0.63 4.22 5.86; Ir 0.02 -6.10 3.93; Ir -3.02 -3.06 5.87; Ir 4.27 -0.63 5.86; Ir -0.58 -4.27 5.86; Ir 3.07 -3.06 5.87; Ir 4.28 -0.66 -5.96; Ir 1.85 4.20 -5.92; Ir 0.02 -0.03 7.76; Ir 0.04 -1.26 -7.86; Ir -1.19 1.18 -7.86; Ir -5.44 0.58 -5.92; Ir 2.45 -0.05 -7.86; Ir -2.41 1.20 7.80; Ir 1.25 2.40 7.80; Ir -1.21 -2.46 7.80; Ir 2.46 -1.25 7.80; Ir 1.24 2.39 -7.87; Ir -2.40 -2.49 -7.86; Ir -3.63 -0.04 -7.86; Ir -1.20 3.62 7.80; Ir -3.62 -1.25 7.80; Ir 3.67 1.20 7.80; Ir 1.25 -3.67 7.80; Ir 1.24 -3.69 -7.87; Ir -2.40 3.59 -7.86; Ir 0.04 4.82 -7.86; Ir 4.89 1.18 -7.86; Ir -0.57 1.78 9.63; Ir -1.78 -0.63 9.63; Ir 1.83 0.56 9.63; Ir 0.62 0.57 -9.78; Ir 0.62 -1.84 9.63; Ir 0.02 -6.11 7.76; Ir -1.80 -0.65 -9.78; Ir 1.87 -1.87 -9.78; Ir -0.58 3.01 -9.79; Ir -0.58 -3.07 -9.78; Ir -3.02 1.77 -9.78; Ir 3.06 1.77 -9.78; Ir -4.25 0.56 9.63; Ir -0.57 -4.30 9.63; Ir 4.30 -0.63 9.63; Ir 4.28 -0.65 -9.78; Ir 1.86 4.21 -9.78; Ir -3.02 -3.07 9.93; Ir 3.06 -3.07 9.93; Ir -5.46 -1.84 9.63; Ir 0.02 -0.03 11.66; Ir 0.04 -1.25 -11.70; Ir -1.19 1.19 -11.71; Ir 0.62 6.65 -9.78; Ir 2.45 -0.04 -11.71; Ir 1.24 2.39 -11.70; Ir -3.63 -0.04 -11.71; Ir -1.21 2.41 11.97; Ir -2.42 -1.26 11.97; Ir 2.47 1.20 11.97; Ir 1.25 -2.48 11.97; Ir 1.24 -3.68 -11.70; Ir -2.40 3.60 -11.71; Ir -3.61 1.20 11.97; Ir -1.21 -3.67 11.97; Ir 3.66 -1.26 11.97; Ir 0.04 4.83 -11.70; Ir 4.89 1.19 -11.71; Ir 3.68 3.60 -11.71; Ir -4.83 -2.48 11.97; Ir 0.02 -6.11 11.66; Ir 0.64 0.59 -13.64; Ir -1.80 -0.64 -13.60; Ir 1.85 -1.87 -13.64; Ir -0.57 3.00 -13.64; Ir -0.57 -3.08 -13.64; Ir -3.02 1.79 -13.64; Ir 3.05 1.79 -13.64; Ir 4.28 -0.64 -13.60; Ir 1.85 4.21 -13.64; Ir 0.64 6.67 -13.64"}, "run_times": ["relaxations with the learned potential PET-MAD, which propose the guest's sites, 3 runs (108 to 140 atoms): 131 to 173 s each on 16 vCPUs (AMD EPYC, Intel Xeon).", "r²SCAN relaxation, 4 runs (108 to 109 atoms): 135 to 554 s each on 8 vCPUs (AMD EPYC).", "r²SCAN single point, with a search for lower electronic states, in the DFT code, 9 runs (108 to 140 atoms): 302 to 4,124 s each on 16 vCPUs (AMD EPYC, Intel Xeon).", "r²SCAN single point, with a search for lower electronic states, in the DFT code, 3 runs (108 to 140 atoms): 43 to 82 s each on one H200.", "PBEsol stresses of the perfect crystal, for its lattice, in the DFT code (1 atoms): 5 s on 16 vCPUs (AMD EPYC).", "PBEsol single point, with a search for lower electronic states, in the DFT code, 2 runs (108 atoms): 139 to 247 s each on 8 vCPUs (AMD EPYC).", "RPBE stresses of the perfect crystal, for its lattice, in the DFT code (1 atoms): 5 s on 16 vCPUs (AMD EPYC).", "RPBE single point, with a search for lower electronic states, in the DFT code, 2 runs (108 atoms): 145 to 292 s each on 8 vCPUs (AMD EPYC).", "r²SCAN relaxation, 2 runs (140 atoms): 12 to 15 s each on one H200.", "r²SCAN relaxation, 11 runs (140 atoms): 193 to 909 s each on 16 vCPUs (AMD EPYC, AMD EPYC 9755, Intel Xeon).", "PBEsol single point, with a search for lower electronic states, in the DFT code, 2 runs (140 atoms): 22 to 29 s each on one H100.", "PBEsol single point, with a search for lower electronic states, in the DFT code, 2 runs (140 atoms): 26 to 29 s each on one H200.", "RPBE single point, with a search for lower electronic states, in the DFT code, 2 runs (140 atoms): 23 to 32 s each on one H100.", "RPBE single point, with a search for lower electronic states, in the DFT code, 2 runs (140 atoms): 28 to 33 s each on one H200.", "r²SCAN relaxation, 2 runs (140 atoms): 20 to 32 s each on one H100.", "r²SCAN single point, with a search for lower electronic states, in the DFT code, in which at least one calculation stopped for want of memory: 147 s on 16 vCPUs (Intel Xeon).", "r²SCAN single point, with a search for lower electronic states, in the DFT code (140 atoms): 1,931 s on 32 vCPUs (Intel Xeon)."]}